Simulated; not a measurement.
{"formula": "Hf3CoCu2Al3", "space_group": "P-62m", "property": "orbital make-up of the electronic states", "method": {"name": "r²SCAN, with Löwdin's projections of the states", "program": "our DFT code", "known_error": "In our tests on 61 crystals, our DFT code and VASP agreed within 0.05 eV on a centre and 1 point on a share nine times in ten, but another choice of orbitals often changes a share by 10 to 60% of itself, and typically moves a centre by 0.1 eV, or by 0.3 for an early metal's d and 0.7 for a metal's p."}, "notes": ["Our DFT code projects the states on free atoms' orbitals, made orthogonal by Löwdin's method, and our own script averages over energy, so counts and shares are approximate.", "A shell's centre is the mean energy of the middle 80% of its filled states, over all its element's atoms, and its marks are the means around their 10% and 90% points. Its count includes its share of the bonds, so a formally empty shell has one too.", "Energies are from the Fermi level, and states are counted down to −12 eV, or −17 for Hf 5d and Al 3p. A shell may have gaps between its marks, so its centre is a mean and needn't be a level. Weight in a distant band can pull a mark far out, and the centre too.", "Densities of states are of both spins, and are converged to about 5%, except beside narrow peaks and in dips. Those at the Fermi level are averaged over about 0.1 eV, so beside a steep edge they take in its tail.", "The rest of the states lies in shells that aren't named, such as most elements' outer s, or in no orbital, as between the atoms. Most metals' empty p shells aren't projected on, so their neighbours' counts and shares take in part of that weight.", "These states are calculated without spin–orbit coupling, which would split Hf 5d."], "structure": {"cell": {"a": 6.402, "c": 4.002}, "sites": [["Hf", "3f", 0.4081, 0, 0], ["Co", "1a", 0, 0, 0], ["Cu", "2d", "1/3", "2/3", 0.5], ["Al", "3g", 0.7586, 0, 0.5]], "relaxed_in": "r²SCAN", "starting_structure": "a guess, made by putting other elements into another crystal's structure, and relaxing or resizing it with learned potentials"}, "values": {"filled_shells": {"Hf 5d": {"electrons_per_atom": 3.1, "centre_eV": -2.08, "lower_mark_eV": -5.1, "upper_mark_eV": -0.3}, "Co 3d": {"electrons_per_atom": 8.0, "centre_eV": -1.65, "lower_mark_eV": -2.8, "upper_mark_eV": -0.6}, "Cu 3d": {"electrons_per_atom": 9.6, "centre_eV": -3.66, "lower_mark_eV": -4.3, "upper_mark_eV": -2.7}, "Al 3p": {"electrons_per_atom": 2.5, "centre_eV": -3.09, "lower_mark_eV": -6.6, "upper_mark_eV": -0.5}}, "states_at_the_fermi_level_per_eV_per_atom": 0.58, "mean_states_per_eV_per_atom_in_ranges_from_the_fermi_level": {"−1.5 to 0 eV": 0.83, "−0.3 to 0 eV": 0.85, "0 to 0.3 eV": 0.41, "0 to 1.5 eV": 0.41}, "shares_at_the_fermi_level_percent": {"Hf 5d": 50, "Al 3p": 19, "Co 3d": 16, "Cu 3d": 6, "the rest": 8}, "states_at_the_fermi_level_per_eV_per_atom_of_its_element": {"Hf 5d": 0.87, "Co 3d": 0.84, "Cu 3d": 0.17, "Al 3p": 0.33}}, "ground_state": {"method": "r²SCAN", "program": "our DFT code", "energy_above_hull_meV_per_atom": 0, "magnetic_order": "none"}, "notes_on_the_results": {"notes": ["Within 1.5 eV of the Fermi level the density of states, per eV and atom and averaged over about 0.1 eV, is highest (1.15) at −0.95 eV. It stays above half of that from −1.33 to +0.03 eV. Within 1.5 eV of the Fermi level it is lowest (0.24) at +0.85 eV."]}, "run_times": {"this_property": ["Our DFT code, r²SCAN single point with density of states (9 atoms, 441 k-points, 2,304-point k-mesh for the density of states): 29 s on 16 vCPUs (AMD EPYC)."]}}